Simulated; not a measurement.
{"formula": "BaNbF7", "space_group": "P2_1/m", "property": "effective masses", "method": {"name": "r²SCAN without spin–orbit coupling or phonons, as the bare bands' conductivity masses, averaged over each edge's carriers at 300 K", "program": "The DFT code and BoltzTraP2 26.3.1"}, "notes": ["A carrier's mass is the harmonic mean over directions.", "The distance to the next band is the least at one k-point, among the states within 0.1 eV of the edge.", "A density-of-states mass gives the effective density of states at 300 K, and can lie under the conductivity mass where a band isn't parabolic.", "Values are capped at 50 mₑ. A heavier mass is only rough, and the interpolation's noise can make it far too light.", "Coordinates of k are in the reciprocal axes of the conventional cell.", "The remaining notes are on the crystal's structure and ground state.", "The gap of a halide in r²SCAN is typically 25 to 35% too narrow, by our tests."], "caution": "Some of these results are doubtful; see the notes after them.", "structure": {"cell": {"a": 4.989, "b": 7.508, "c": 7.003, "beta": 94.12}, "sites": [["Ba", "2e", 0.0343, 0.25, 0.313], ["Nb", "2e", 0.4566, 0.25, 0.7832], ["F", "2e", 0.1582, 0.25, 0.9426], ["F", "2e", 0.5787, 0.25, 0.5182], ["F", "2e", 0.6254, 0.25, 0.0447], ["F", "4f", 0.1967, 0.0797, 0.6466], ["F", "4f", 0.3336, 0.5364, 0.2112]], "relaxed_in": "r²SCAN", "starting_structure": "a guess, made by putting other elements into a known structure and scaling its cell"}, "values": {"electron_mass_mₑ": 21, "electron_masses_by_direction_mₑ": {"at 2° from c": 11, "along b": 24, "at 2° from the normal to the bc plane": "over 50"}, "electron_density_of_states_mass_mₑ": 19, "effective_density_of_conduction_states_at_300_K_per_cm3": 2.1e+21, "conduction_bottom_at": "zone-boundary point k = (0, 0, 0.5)", "distance_to_the_next_conduction_band_eV": 0.0, "hole_mass_mₑ": 8.9, "hole_masses_by_direction_mₑ": {"along b": 5.5, "at 10° from [10−1]": 11, "at 9° from [101]": 15}, "hole_density_of_states_mass_mₑ": 8.0, "effective_density_of_valence_states_at_300_K_per_cm3": 5.6e+20, "valence_top_at": "Γ", "distance_to_the_next_valence_band_eV": 0.0}, "ground_state": {"method": "r²SCAN", "program": "dft", "energy_above_hull_meV_per_atom": 8, "magnetic_order": "none"}, "notes_on_the_results": {"notes": ["Electrons, whose edge lies at the zone-boundary point k = (0, 0, 0.5): 10.7 mₑ at 2° from c, 24.4 along b and 110 at 2° from the normal to the bc plane, with a harmonic mean of 20.8. Their density-of-states mass, with all bands and valleys, is 19.3 mₑ. At the edge's own wavevector, the next band lies 0.09 eV higher. Among the states within 0.1 eV of the edge, that vertical distance falls to zero.", "The remaining notes are on the crystal's structure and ground state.", "The crystal lies 8 meV per atom above another structure of this formula, one built by analogy with a form of BaTaF₇, in space group Pa-3."], "on_the_method": {"known_error": "We have no test on bands as narrow as its electrons' and holes', whose masses depend strongly on the functional, and whose real carriers often hop as small polarons."}}, "run_times": {"this_property": ["r²SCAN single point with band energies, 4 runs (18 atoms, 45 k-points): from 12 s (bands at 70 k-points) to 27 s (bands at 320 k-points) on 16 vCPUs (AMD EPYC), summing to 69 s.", "BoltzTraP2, band interpolation and Boltzmann transport (18 atoms, 11 bands, 333 irreducible k-points): 5 s on 4 vCPUs (Intel Xeon).", "Together these used 19 vCPU-minutes."]}}